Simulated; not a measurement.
{"material": "I4₁/a CaZnF₄(001) on P4/mmm TlAlF₄(001)", "family": "junctions of semiconductors and insulators", "design": {"substrate": "TlAlF4", "film": "CaZnF4", "fit": 1}, "method": "One abrupt interface between two stoichiometric slabs in vacuum, at 0 K, with the film strained to the substrate. Indices are on the axes of each space group's standard setting. Each crystal was relaxed beforehand in r²SCAN+rVV10 in VASP. The learned potential PET-MAD ranked its faces and endings, and with D3 chose the arrangement, and but for magnetic metals and some other magnets set the film's thinning and inner displacements and each slab's far face, which DFT holds as they are. r²SCAN+rVV10 in our DFT code (PAW, 480 eV, dipole correction) relaxed up to 6 Å on each side of the interface, and the same atoms of each slab alone, for up to three pairs of endings. The values are those of the pair with the highest work of separation less the cost of its two cuts, which is the potential's less what the bare slabs gain in DFT. Band edges are those of the unstrained bulk crystals in HSE06, plus any spin–orbit shift from r²SCAN in VASP, lined up by the atoms' potentials in each slab's middle, and followed to the interface along any field there.", "check_against_measurements": {"summary": "The valence offsets were compared with published measurements on 103 pairs, whatever face was measured, and the conduction offsets on 40, many of them derived from measured gaps. They were 0.91 and 0.93 eV off (root mean square). Half of the valence offsets were within 0.38 eV, but 19 missed by over 1 eV, and the worst by 3.9 eV. Sorted afterwards, those with a face that is said to be made neutral by a partly filled plane, or with a warning of a field, did no better than predicting no change, and those with a gap of over 6 eV were about 1.2 eV off. The work and the dipole are unchecked. About a fifth of the library was added after this comparison: most of its magnets, ordered alloys and semimetals, every crystal of over 24 atoms, and those with Pr, Nd or a noble gas.", "properties": {"valence offset": {"bar": "missed, with a mean error in a change of 0.92 eV, against a bar of 0.35 and 1.76 for predicting no change", "least_change_taken_as_resolved": "0.95 eV"}, "conduction offset": {"bar": "missed, with a mean error in a change of 0.70 eV, against a bar of 0.35 and 1.42 for predicting no change", "least_change_taken_as_resolved": "0.95 eV"}}}, "known_limit": "Our DFT code often warns that a k-mesh, which is shifted off Γ, lacks the crystal's symmetry. For 107 bulk crystals with that warning, the HSE06 gaps were within 0.1 eV of VASP's. Its effect on the slabs is untested.", "warnings": ["Nothing tests how far the two crystals would react in time, or whether this interface could be grown. Other faces, endings or oxygen contents can give very different values."], "caution": "Some of these results are doubtful; see the notes after them.", "substrate": {"formula": "TlAlF4", "space_group": "P4/mmm", "lattice_lengths_A": [3.623, 3.623, 6.263], "face": "(001)", "cells_in_the_ending": 2, "outer_planes_before_relaxing": "Tl, F₂ at 1.4 Å", "on_the_relaxed_bare_face": "each element's outermost atom lies at a depth of 0.0 Å for Tl, 0.9 Å for F and 2.6 Å for Al", "hse06_gap_eV": 5.26, "r2scan_rvv10_gap_without_spin_orbit_coupling_eV": 4.67, "spin_orbit_coupling_included": true, "bare_ionisation_energy_eV": 6.8, "bare_electron_affinity_eV": 1.53}, "film": {"formula": "CaZnF4", "space_group": "I4_1/a", "lattice_lengths_A": [5.239, 5.239, 10.921], "face": "(001)", "cells_in_the_ending": 1, "outer_planes_before_relaxing": "F₂, CaZn at 1.0 Å, F₂ at 2.0 Å, F₂ at 2.7 Å", "on_the_relaxed_bare_face": "each element's outermost atom lies at a depth of 0.0 Å for F, 0.9 Å for Zn and 1.1 Å for Ca", "note": "The lattice lengths are the unstrained crystal's, and the bare levels the strained film's.", "hse06_gap_eV": 7.82, "r2scan_rvv10_gap_without_spin_orbit_coupling_eV": 6.02, "spin_orbit_coupling_included": true, "bare_ionisation_energy_eV": 10.49, "bare_electron_affinity_eV": 2.66}, "fit": "1 cell of CaZnF₄(001) on 2 of TlAlF₄(001), with [010] along [110], in 26.3 Å² and 78 atoms; the film is strained by −2.2% and −2.2% in the plane and +2.1% along its normal", "values": {"valence_offset_eV": -3.26, "conduction_offset_eV": -0.7, "work_of_separation_J_per_m2": 0.19, "shortest_distance_across_A": 3.06, "interface_dipole_eV": 0.43, "alignment": "staggered (type II), with the lower conduction edge in CaZnF₄ and the higher valence edge in TlAlF₄"}, "standard_errors": {}, "definitions": {"valence_offset_eV": "The film's valence edge less the substrate's.", "conduction_offset_eV": "The film's conduction edge less the substrate's.", "work_of_separation_J_per_m2": "The energy to part the interface into two relaxed slabs, with the film still strained.", "shortest_distance_across_A": "The shortest distance between an atom of the substrate and one of the film.", "interface_dipole_eV": "How far joining raises the film's levels against the substrate's, from where a common vacuum level puts them."}, "search": ["the learned potential PET-MAD, with D3's dispersion, relaxed 32 placings, and has a work of separation of 0.24 J/m² for this one", "TlAlF₄(001) is made neutral by a partly filled outer plane, and ends, before relaxing and in 2 cells of its face, in Tl, F₂ at 1.4 Å", "CaZnF₄ ends, before relaxing and in one cell of its face, in F₂, CaZn at 1.0 Å, F₂ at 2.0 Å, F₂ at 2.7 Å"], "other_endings": [], "bonding": "shortest distance across 3.06 Å (F–Tl, the film's atom first); contacts within 1.17 times their covalent radii and 0.7 Å of both atoms' shortest: none", "structure": {"cell_A": [[3.623, 3.623, 0.0], [-3.623, 3.623, 0.0], [0.0, 0.0, 53.76]], "symbols": "Tl F F Al F F Al F F F F Tl Tl F F Al F F Al F F F F Tl Tl F F Al F F Al F F F F Tl F F Ca Zn F F F F Ca Zn F F F F Ca Zn F F F F Ca Zn F F F F Ca Zn F F F F Ca Zn F F F F Ca Zn F F", "substrate_atoms": 36, "positions_from_the_learned_potential_A": [[-3.62, 3.62, 7.42], [1.8, 1.82, 8.31], [1.82, 5.41, 8.31], [-1.81, 5.43, 10.07], [0.0, 5.76, 10.07], [1.51, 3.62, 10.11], [-1.81, 1.81, 10.07], [0.0, 1.49, 10.08], [-1.52, 3.62, 10.07], [-1.8, 5.42, 11.84], [-1.81, 1.83, 11.84], [0.0, 0.0, 13.21], [0.0, 3.62, 13.21], [-1.81, 5.43, 14.57], [-1.81, 1.81, 14.57], [-1.81, 5.43, 16.34], [0.0, 5.43, 16.34], [1.81, 3.62, 16.34], [-1.81, 1.81, 16.34], [0.0, 1.81, 16.34], [-1.81, 3.62, 16.34], [-1.81, 5.43, 18.11], [-1.81, 1.81, 18.11], [0.0, 0.0, 19.47], [0.0, 3.62, 19.47], [1.67, 1.81, 20.8], [-1.65, 1.81, 20.8], [1.82, 1.83, 22.57], [0.01, 5.72, 22.34], [1.53, 3.64, 22.54], [-1.8, 1.83, 22.57], [0.01, 1.57, 22.73], [-1.51, 3.65, 22.55], [-1.63, 5.48, 24.32], [1.65, 5.48, 24.31], [-0.02, 3.6, 25.3], [0.25, 2.58, 46.34], [-0.01, 6.49, 46.34], [-1.69, 2.72, 45.29], [1.93, 2.72, 45.5], [1.65, 4.3, 44.41], [-1.41, 4.77, 44.4], [0.44, 6.57, 43.52], [-0.2, 2.5, 43.52], [0.13, 4.54, 42.58], [0.13, 0.92, 42.52], [-1.88, 4.81, 41.53], [2.14, 4.25, 41.53], [0.34, 6.07, 40.79], [-0.09, 2.99, 40.79], [1.94, 2.72, 39.76], [-1.68, 2.72, 39.76], [-1.95, 4.32, 38.72], [2.21, 4.75, 38.72], [0.4, 2.94, 38.0], [-0.14, 6.13, 38.0], [0.13, 0.91, 36.97], [0.13, 4.53, 36.97], [1.72, 4.8, 35.93], [-1.47, 4.26, 35.94], [0.34, 2.45, 35.21], [-0.09, 6.61, 35.21], [-1.68, 2.72, 34.18], [1.94, 2.72, 34.18], [1.67, 4.32, 33.15], [-1.41, 4.75, 33.15], [0.41, 6.54, 32.39], [-0.16, 2.53, 32.38], [0.13, 4.53, 31.38], [0.13, 0.91, 31.44], [-1.91, 4.84, 30.4], [2.17, 4.26, 30.39], [0.35, 6.06, 29.52], [-0.09, 3.04, 29.49], [1.95, 2.73, 28.66], [-1.69, 2.73, 28.48], [-1.88, 4.4, 27.59], [2.04, 4.69, 27.58]], "relaxed_positions_A": [[-3.62, 3.62, 7.42], [1.8, 1.82, 8.31], [1.82, 5.41, 8.31], [-1.81, 5.43, 10.07], [0.0, 5.76, 10.07], [1.51, 3.62, 10.11], [-1.81, 1.81, 10.07], [0.0, 1.49, 10.08], [-1.52, 3.62, 10.07], [-1.8, 5.42, 11.84], [-1.81, 1.83, 11.84], [0.0, 0.0, 13.21], [0.0, 3.62, 13.21], [-1.81, 5.43, 14.57], [-1.81, 1.81, 14.57], [-1.81, 5.43, 16.34], [0.0, 5.43, 16.34], [1.81, 3.62, 16.34], [-1.81, 1.81, 16.34], [0.0, 1.81, 16.34], [-1.81, 3.62, 16.34], [-1.81, 5.43, 18.11], [-1.81, 1.81, 18.11], [0.0, 0.0, 19.47], [0.0, 3.62, 19.47], [1.65, 1.83, 20.86], [-1.64, 1.77, 20.86], [1.82, 1.83, 22.62], [0.01, 5.74, 22.39], [1.51, 3.64, 22.65], [-1.81, 1.83, 22.62], [0.01, 1.57, 22.81], [-1.49, 3.64, 22.59], [-1.6, 5.45, 24.37], [1.63, 5.51, 24.37], [-0.01, 3.6, 25.21], [0.24, 2.59, 46.19], [-0.02, 6.5, 46.19], [-1.7, 2.73, 45.14], [1.92, 2.73, 45.35], [1.64, 4.31, 44.26], [-1.42, 4.78, 44.25], [0.43, 6.58, 43.38], [-0.21, 2.51, 43.37], [0.12, 4.54, 42.43], [0.12, 0.92, 42.37], [-1.89, 4.82, 41.38], [2.13, 4.26, 41.39], [0.34, 6.08, 40.64], [-0.1, 3.0, 40.64], [1.93, 2.73, 39.61], [-1.69, 2.73, 39.61], [-1.96, 4.32, 38.58], [2.2, 4.76, 38.58], [0.39, 2.95, 37.85], [-0.15, 6.13, 37.85], [0.12, 0.92, 36.82], [0.12, 4.54, 36.82], [1.72, 4.81, 35.79], [-1.47, 4.27, 35.79], [0.34, 2.46, 35.06], [-0.1, 6.62, 35.07], [-1.69, 2.73, 34.03], [1.93, 2.73, 34.04], [1.66, 4.32, 33.0], [-1.42, 4.76, 33.0], [0.4, 6.55, 32.27], [-0.16, 2.53, 32.26], [0.12, 4.54, 31.22], [0.12, 0.92, 31.28], [-1.91, 4.88, 30.28], [2.15, 4.25, 30.27], [0.35, 6.1, 29.42], [-0.1, 3.03, 29.39], [1.94, 2.74, 28.51], [-1.7, 2.74, 28.33], [-1.88, 4.42, 27.5], [2.03, 4.69, 27.48]], "largest_force_eV_per_A": 0.074}, "notes_on_the_results": {"warnings": ["TlAlF₄'s bare levels, and so the dipole, are those of its partly filled plane, and may be far from a real surface's. So may the line-up, where the crystals hardly bond."]}, "run_times": ["structure search with the learned potential PET-MAD and D3 (78 atoms): 115 s on 16 vCPUs (Intel Xeon).", "r²SCAN+rVV10 potentials and edges of a bulk crystal in our DFT code, 2 runs (6 to 12 atoms): 4 to 9 s each on 16 vCPUs (AMD EPYC).", "HSE06 band edges of a bulk crystal in our DFT code, 2 runs (6 to 12 atoms): 8 to 11 s each on 16 vCPUs (AMD EPYC, Intel Xeon).", "r²SCAN+rVV10 relaxation of a slab in our DFT code, 3 runs (36 to 78 atoms): 27 to 613 s each on 16 vCPUs (AMD EPYC, Intel Xeon).", "r²SCAN+rVV10 single point of a slab in our DFT code, 3 runs (36 to 78 atoms): 15 to 54 s each on 16 vCPUs (AMD EPYC, Intel Xeon)."]}